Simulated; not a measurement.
{"material": "amorphous Ge₄₀Si₁₉Te₃₂.₈S₈.₂", "family": "chalcogenide glasses", "design": {"Ge": 40, "As": 0, "Sb": 0, "Si": 19, "Ga": 0, "chalcogens": {"Te": 80, "S": 20}}, "nominal_atomic_percent": {"Ge": 40, "Si": 19, "Te": 32.8, "S": 8.2}, "method": "One small cell of this glass, which a learned potential quenched from the melt. r²SCAN-D3 in the DFT code relaxed the atoms without spin, in a cell whose volume the potential had set, and HSE06 was run on the result. A gap lies between a cell's highest filled and lowest empty levels at Γ. The gap without tail states leaves about four orbitals per hundred atoms out of each band. The formation energy is from the elements' crystals, with no correction. The quench is many orders of magnitude faster than any real melt's, and the glass has no hydrogen or pores, so a deposited film may be denser or lighter. This composition may crystallise or unmix when it is really melted. In tests r²SCAN-D3 lowered the potential's resting cells by 20 to 75 meV/atom, so the potential's structures are approximate.", "check_against_measurements": "None of these values has been checked against measurements.", "atoms_in_the_cell": {"Ge": 31, "S": 6, "Si": 15, "Te": 26}, "shows_crystalline_order": false, "formation_energy_ev_per_atom": 0.035, "r2scan_gap_ev": 0.726, "r2scan_gap_without_tail_states_ev": 1.298, "hse06_gap_ev": 1.063, "hse06_gap_without_tail_states_ev": 1.655, "relaxation": {"converged": true, "steps": 14, "energy_change_ev": -2.058, "largest_force_left_ev_per_angstrom": 0.034}, "structure_from_the_learned_potential": {"cubic_cell_side_angstrom": 13.137, "positions_angstrom": {"Ge": [[6.189, 1.544, 11.493], [3.54, 3.654, 8.067], [3.764, 9.667, 3.403], [0.124, 5.544, 0.877], [10.245, 10.074, 9.225], [7.857, 1.66, 7.593], [0.334, 3.53, 2.489], [7.462, 11.286, 5.371], [1.262, 7.424, 1.907], [9.597, 6.929, 6.991], [4.863, 8.68, 10.589], [8.746, 8.137, 9.044], [8.136, 6.573, 10.851], [9.806, 3.774, 1.347], [5.766, 4.805, 8.65], [0.853, 3.796, 5.021], [7.048, 2.914, 9.511], [7.887, 2.269, 5.246], [0.398, 12.402, 3.73], [9.742, 0.886, 4.35], [10.888, 13.054, 6.358], [9.986, 0.795, 8.474], [9.014, 12.135, 9.863], [10.868, 5.998, 1.129], [1.814, 11.864, 9.263], [8.875, 4.258, 10.491], [11.194, 2.337, 2.838], [4.036, 1.244, 4.656], [3.166, 6.664, 6.524], [9.253, 7.308, 12.92], [4.842, 7.381, 0.531]], "S": [[11.765, 2.366, 11.695], [2.459, 5.625, 8.472], [9.33, 9.834, 5.68], [2.492, 10.083, 5.285], [12.768, 9.913, 6.707], [3.236, 12.624, 10.972]], "Si": [[2.495, 0.271, 3.048], [13.1, 8.01, 3.819], [9.749, 2.846, 12.257], [0.443, 10.154, 4.71], [5.756, 6.36, 10.513], [6.563, 12.837, 7.125], [0.69, 8.404, 11.352], [6.283, 1.319, 3.782], [11.868, 9.727, 10.941], [5.329, 12.437, 10.83], [6.762, 11.693, 9.109], [8.285, 4.476, 4.641], [7.756, 4.564, 2.315], [10.806, 10.698, 6.927], [11.587, 2.289, 9.54]], "Te": [[3.608, 3.861, 5.265], [5.898, 2.924, 1.831], [6.334, 9.257, 8.346], [11.792, 12.927, 1.884], [10.224, 9.753, 12.889], [10.743, 4.572, 8.702], [1.622, 9.454, 0.317], [10.766, 4.274, 5.001], [3.581, 6.73, 2.866], [0.827, 1.952, 8.828], [0.513, 6.486, 5.794], [6.051, 9.224, 4.65], [6.016, 10.473, 12.313], [10.686, 7.672, 3.206], [0.236, 0.742, 5.945], [2.064, 2.018, 1.26], [4.072, 11.884, 1.841], [12.825, 12.048, 11.011], [7.857, 12.513, 3.0], [2.332, 9.027, 9.457], [7.36, 7.064, 1.741], [4.078, 0.044, 6.966], [8.565, 0.513, 12.258], [4.761, 5.004, 12.344], [7.101, 5.909, 6.415], [0.642, 5.884, 11.458]]}}, "structure_relaxed_by_dft": {"cubic_cell_side_angstrom": 13.137, "positions_angstrom": {"Ge": [[6.131, 1.518, 11.598], [3.381, 3.522, 8.093], [3.785, 9.713, 3.102], [0.107, 5.457, 1.042], [10.363, 10.097, 9.195], [7.845, 1.737, 7.628], [0.33, 3.559, 2.76], [7.476, 11.409, 5.263], [1.328, 7.31, 2.0], [9.504, 7.258, 6.349], [5.005, 8.501, 10.483], [8.92, 8.085, 8.803], [8.316, 6.56, 10.699], [9.746, 3.656, 1.371], [5.635, 4.841, 8.429], [0.692, 3.84, 5.348], [6.889, 2.945, 9.506], [7.632, 2.443, 5.316], [0.318, 12.38, 3.622], [9.842, 1.571, 4.653], [10.947, 0.15, 6.398], [10.052, 0.968, 8.523], [9.152, 12.194, 9.858], [10.857, 5.887, 1.17], [1.613, 12.244, 9.262], [8.886, 4.166, 10.368], [11.273, 2.217, 2.719], [3.927, 1.077, 4.689], [2.847, 6.891, 7.268], [9.324, 7.192, 12.861], [4.665, 7.066, 0.394]], "S": [[11.749, 2.293, 11.861], [1.874, 5.225, 8.486], [9.358, 9.983, 5.601], [2.575, 10.142, 5.103], [12.85, 10.145, 6.669], [3.329, 13.038, 10.741]], "Si": [[2.443, 0.228, 2.953], [13.073, 8.06, 3.789], [9.705, 2.804, 12.226], [0.512, 10.192, 4.632], [5.94, 6.238, 10.418], [6.694, 12.828, 7.142], [0.775, 8.117, 11.397], [6.181, 1.323, 3.775], [12.002, 9.632, 10.922], [5.342, 12.424, 10.81], [6.862, 11.7, 9.152], [8.174, 4.605, 4.656], [7.733, 4.488, 2.345], [10.857, 10.901, 6.877], [11.73, 2.332, 9.692]], "Te": [[3.47, 3.664, 5.341], [5.742, 2.976, 1.913], [6.475, 9.301, 8.358], [11.64, 12.863, 1.842], [10.361, 9.61, 12.896], [11.055, 4.651, 9.03], [1.603, 9.292, 0.351], [10.553, 4.404, 5.353], [3.586, 6.151, 2.648], [1.014, 1.856, 9.259], [0.419, 6.648, 5.835], [6.129, 9.42, 4.361], [5.696, 10.298, 12.224], [10.614, 7.646, 3.159], [0.315, 0.681, 5.799], [1.999, 2.11, 1.373], [4.224, 12.134, 1.799], [12.942, 11.91, 11.32], [8.063, 12.794, 3.083], [2.463, 8.87, 9.534], [7.284, 6.941, 1.567], [4.199, 12.924, 6.936], [8.553, 0.428, 12.236], [4.922, 4.756, 12.107], [6.921, 6.267, 6.104], [0.848, 5.574, 11.665]]}}, "run_times": ["a learned potential's quench at 0.5 K/ps in LAMMPS, 4 melts to a run, 4 runs (399 to 400 atoms): 5,555 to 6,778 s each on 4 vCPUs (AMD EPYC).", "a learned potential's quench of 6 small cells in LAMMPS (80 atoms): 251 s on 4 vCPUs (Intel Xeon).", "r²SCAN-D3 relaxation, 6 runs (78 to 80 atoms): 108 to 264 s each on 16 vCPUs (AMD EPYC, Intel Xeon).", "r²SCAN-D3 single point, 6 runs (78 to 80 atoms): 8 to 12 s each on 16 vCPUs (AMD EPYC).", "HSE06 single point, 6 runs (78 to 80 atoms): 30 to 83 s each on 16 vCPUs (AMD EPYC, Intel Xeon)."]}